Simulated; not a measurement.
{"material": "I-42d SiO₂(101) on P-3m1 Ba₅Nb₄O₁₅(0001)", "family": "junctions of semiconductors and insulators", "design": {"substrate": "Ba5Nb4O15", "film": "SiO2 I-42d", "fit": 1}, "method": "One abrupt interface between two stoichiometric slabs in vacuum, at 0 K, with the film strained to the substrate. Indices are on the axes of each space group's standard setting. Each crystal was relaxed beforehand in r²SCAN+rVV10 in VASP. The learned potential PET-MAD ranked its faces and endings, and with D3 chose the arrangement, and but for magnetic metals and some other magnets set the film's thinning and inner displacements and each slab's far face, which DFT holds as they are. r²SCAN+rVV10 in our DFT code (PAW, 480 eV, dipole correction) relaxed up to 6 Å on each side of the interface, and the same atoms of each slab alone, for up to three pairs of endings. The values are those of the pair with the highest work of separation less the cost of its two cuts, which is the potential's less what the bare slabs gain in DFT. That pair's bare film is then compared, by its shape, with a table, made once beforehand, of the substrates that this library's calculations relaxed for the same cut of its face. Here the most like of them lies clearly above the lowest in a cell that tiles this one, of those with no more paired anions. So the film is also started from that lowest slab, strained to fit, and relaxed and run in the same way as the search's. It ends 0.63 J/m² lower, so the work of separation, the film's bare levels and the dipole are that film's. The field that carries the film's band edges to the interface in the joined cell is still fitted with the search's own film. Band edges are those of the unstrained bulk crystals in HSE06, plus any spin–orbit shift, lined up by the atoms' potentials in each slab's middle, and followed to the interface along any field there. The spin–orbit shifts of Ba₅Nb₄O₁₅ are from r²SCAN in VASP.", "check_against_measurements": {"summary": "The valence offsets were compared with published measurements on 103 pairs, whatever face was measured, and the conduction offsets on 40, many of them derived from measured gaps. They were 0.91 and 0.93 eV off (root mean square). Half of the valence offsets were within 0.38 eV, but 19 missed by over 1 eV, and the worst by 3.9 eV. Sorted afterwards, those with a face that is said to be made neutral by a partly filled plane, or with a warning of a field, did no better than predicting no change, and those with a gap of over 6 eV were about 1.2 eV off. The work and the dipole are unchecked. About a fifth of the library was added after this comparison: most of its magnets, ordered alloys and semimetals, every crystal of over 24 atoms, and those with Pr, Nd or a noble gas.", "properties": {"valence offset": {"bar": "missed, with a mean error in a change of 0.92 eV, against a bar of 0.35 and 1.76 for predicting no change", "least_change_taken_as_resolved": "0.95 eV"}, "conduction offset": {"bar": "missed, with a mean error in a change of 0.70 eV, against a bar of 0.35 and 1.42 for predicting no change", "least_change_taken_as_resolved": "0.95 eV"}}}, "known_limit": "Our DFT code often warns that a k-mesh, which is shifted off Γ, lacks the crystal's symmetry. For 107 bulk crystals with that warning, the HSE06 gaps were within 0.1 eV of VASP's. Its effect on the slabs is untested.", "warnings": ["Nothing tests how far the two crystals would react in time, or whether this interface could be grown. Other faces, endings or oxygen contents can give very different values."], "caution": "Some of these results are doubtful; see the notes after them.", "substrate": {"formula": "Ba5Nb4O15", "space_group": "P-3m1", "lattice_lengths_A": [5.789, 5.789, 11.753], "face": "(0001)", "cells_in_the_ending": 1, "outer_planes_before_relaxing": "Ba, O₃ at 0.5 Å, Nb at 1.3 Å, BaO₃ at 2.7 Å", "on_the_relaxed_bare_face": "each element's outermost atom lies at a depth of 0.0 Å for Ba, 0.3 Å for O and 1.1 Å for Nb", "hse06_gap_eV": 4.1, "r2scan_rvv10_gap_without_spin_orbit_coupling_eV": 3.18, "spin_orbit_coupling_included": true, "bare_ionisation_energy_eV": 5.93, "bare_electron_affinity_eV": 1.83}, "film": {"formula": "SiO2", "space_group": "I-42d", "lattice_lengths_A": [4.886, 4.886, 7.298], "face": "(101)", "cells_in_the_ending": 2, "outer_planes_before_relaxing": "O, O at 0.4 Å, Si₂O at 0.9 Å, O₂ at 2.5 Å", "on_the_relaxed_bare_face": "each element's outermost atom lies at a depth of 0.0 Å for O and 1.2 Å for Si", "note": "The lattice lengths are the unstrained crystal's, and the bare levels the strained film's.", "hse06_gap_eV": 7.83, "r2scan_rvv10_gap_without_spin_orbit_coupling_eV": 6.53, "spin_orbit_coupling_included": false, "bare_ionisation_energy_eV": 9.67, "bare_electron_affinity_eV": 1.84}, "fit": "4 cells of SiO₂(101) on 3 of Ba₅Nb₄O₁₅(0001), with [1-1-1] along [1-100], in 87.1 Å² and 264 atoms; the film is strained by +2.6% and −1.1% in the plane and +0.1% along its normal", "values": {"valence_offset_eV": null, "conduction_offset_eV": null, "work_of_separation_J_per_m2": null, "shortest_distance_across_A": null, "interface_dipole_eV": null, "alignment": null}, "standard_errors": {"valence_offset_eV": null, "conduction_offset_eV": null, "interface_dipole_eV": null}, "definitions": {"valence_offset_eV": "The film's valence edge less the substrate's.", "conduction_offset_eV": "The film's conduction edge less the substrate's.", "work_of_separation_J_per_m2": "The energy to part the interface into two relaxed slabs, with the film still strained.", "shortest_distance_across_A": "The shortest distance between an atom of the substrate and one of the film.", "interface_dipole_eV": "How far joining raises the film's levels against the substrate's, from where a common vacuum level puts them.", "standard_errors": "Rough allowances for tied endings, a field in a slab, charge in r²SCAN's bands or a semimetal's gap on the k-mesh. They aren't statistical, and leave out the method's own error."}, "search": ["Ba₅Nb₄O₁₅ ends, before relaxing and in one cell of its face, in Ba, O₃ at 0.5 Å, Nb at 1.3 Å, BaO₃ at 2.7 Å", "SiO₂(101) is made neutral by a partly filled outer plane, and ends, before relaxing and in 2 cells of its face, in O, O at 0.4 Å, Si₂O at 0.9 Å, O₂ at 2.5 Å"], "other_endings": null, "bonding": null, "structure": {"cell_A": [[0.0, 10.027, 0.0], [-8.684, -5.013, 0.0], [0.0, 0.0, 60.48]], "symbols": "Ba O O O Nb Ba O O O Nb Ba O O O Nb O O O Ba Nb O O O Ba Ba O O O Nb Ba O O O Nb Ba O O O Nb O O O Ba Nb O O O Ba Ba O O O Nb Ba O O O Nb Ba O O O Nb O O O Ba Nb O O O Ba Ba O O O Nb Ba O O O Nb Ba O O O Nb O O O Ba Nb O O O Ba Ba O O O Nb Ba O O O Nb Ba O O O Nb O O O Ba Nb O O O Ba Ba O O O Nb Ba O O O Nb Ba O O O Nb O O O Ba Nb O O O Ba O O O Si Si O O Si Si O O O O O O Si Si O O Si Si O O O O O O Si Si O O Si Si O O O O O O Si Si O O Si Si O O O O O O Si Si O O Si Si O O O O O O Si Si O O Si Si O O O O O O Si Si O O Si Si O O O O O O Si Si O O Si Si O O O O O O Si Si O O Si Si O O O O O O Si Si O O Si Si O O O", "substrate_atoms": 144, "positions_from_the_learned_potential_A": [[-5.79, 3.35, 7.38], [-2.89, 3.38, 7.64], [-4.38, 0.83, 7.63], [-1.42, 0.81, 7.63], [-5.79, 0.0, 8.45], [-2.9, 1.67, 9.69], [-5.79, 1.72, 9.94], [-4.38, 4.15, 9.95], [-7.2, 4.16, 9.94], [-5.79, 3.34, 10.99], [-5.79, -0.0, 12.22], [-1.45, 2.51, 12.22], [-4.34, 2.51, 12.22], [-5.79, 5.01, 12.22], [-2.89, 1.67, 13.46], [-2.89, 3.32, 14.48], [-4.32, 0.85, 14.48], [-1.47, 0.85, 14.48], [-5.79, 3.34, 14.68], [-5.79, -0.0, 15.95], [-5.79, 1.65, 16.78], [-4.32, 4.19, 16.78], [-7.26, 4.19, 16.78], [-2.89, 1.67, 17.26], [-5.79, 3.34, 18.94], [-2.89, 3.37, 19.41], [-4.36, 0.82, 19.41], [-1.43, 0.82, 19.41], [-5.79, -0.0, 20.24], [-2.89, 1.67, 21.52], [-5.79, 1.7, 21.71], [-4.36, 4.17, 21.71], [-7.21, 4.17, 21.71], [-5.79, 3.34, 22.74], [-5.79, -0.0, 23.97], [-1.45, 2.51, 23.97], [-4.34, 2.51, 23.97], [-5.79, 5.01, 23.97], [-2.89, 1.68, 25.27], [-2.96, 3.32, 26.23], [-4.29, 0.79, 26.24], [-1.43, 0.91, 26.22], [-5.8, 3.34, 26.59], [-5.77, -0.02, 27.73], [-5.59, 1.59, 28.58], [-4.4, 4.46, 28.54], [-7.48, 3.92, 28.62], [-2.97, 1.83, 29.19], [-8.68, -1.67, 7.38], [-5.78, -1.64, 7.64], [-7.27, -4.19, 7.63], [-4.32, 5.82, 7.63], [-0.0, 0.0, 8.45], [-5.79, -3.34, 9.69], [-0.0, 1.72, 9.94], [-7.27, -0.86, 9.95], [-1.41, 4.16, 9.94], [-8.68, -1.67, 10.99], [0.0, 0.0, 12.22], [-4.34, 7.52, 12.22], [-7.24, -2.51, 12.22], [-0.0, 5.01, 12.22], [-5.79, -3.34, 13.46], [-5.79, -1.7, 14.48], [-7.21, 5.86, 14.48], [-4.36, 5.86, 14.48], [-0.0, 3.34, 14.68], [0.0, 0.0, 15.95], [-0.0, 1.65, 16.78], [-7.22, -0.82, 16.78], [-1.47, 4.19, 16.78], [-5.79, -3.34, 17.26], [-0.0, 3.34, 18.94], [-5.79, -1.65, 19.41], [-7.26, -4.19, 19.41], [-4.32, 5.84, 19.41], [0.0, 0.0, 20.24], [-5.79, -3.34, 21.52], [-8.68, -3.32, 21.71], [-7.26, -0.85, 21.71], [-1.43, 4.17, 21.71], [-0.0, 3.34, 22.74], [0.0, 0.0, 23.97], [-4.34, 7.52, 23.97], [-7.24, -2.51, 23.97], [-0.0, 5.01, 23.97], [-5.78, 6.68, 25.25], [-5.85, -1.69, 26.21], [-7.15, 5.8, 26.25], [-4.31, 5.95, 26.24], [-0.0, 3.33, 26.54], [-0.04, 10.0, 27.8], [-8.36, -3.41, 28.57], [-7.28, -0.68, 28.52], [-1.58, 4.04, 28.54], [-5.8, -3.32, 29.0], [-2.89, -1.67, 7.38], [-8.68, 3.38, 7.64], [-1.48, 5.84, 7.63], [-7.21, 0.81, 7.63], [-2.9, 5.01, 8.45], [-0.0, 6.69, 9.69], [-2.9, 6.73, 9.94], [-1.48, 9.17, 9.95], [-4.3, -0.86, 9.94], [-2.89, -1.67, 10.99], [-2.89, 5.01, 12.22], [-7.24, 2.51, 12.22], [-1.45, 7.52, 12.22], [-2.89, -0.0, 12.22], [-8.68, 1.67, 13.46], [-8.68, 3.32, 14.48], [-1.43, 5.86, 14.48], [-7.26, 0.85, 14.48], [-2.89, 8.36, 14.68], [-2.89, 5.01, 15.95], [-2.89, 6.66, 16.78], [-1.43, 9.2, 16.78], [-4.36, -0.82, 16.78], [-8.68, 1.67, 17.26], [-2.89, 8.36, 18.94], [-0.0, 8.38, 19.41], [-1.47, 5.84, 19.41], [-7.22, 0.82, 19.41], [-2.89, 5.01, 20.24], [-8.68, 1.67, 21.52], [-2.89, 6.71, 21.71], [-1.47, -0.85, 21.71], [-4.32, -0.85, 21.71], [-2.89, 8.36, 22.74], [-2.89, 5.01, 23.97], [-7.24, 2.51, 23.97], [-1.45, 7.52, 23.97], [-2.89, -0.0, 23.97], [-0.0, 6.69, 25.27], [-0.08, 8.35, 26.23], [-1.41, 5.81, 26.21], [-7.23, 0.9, 26.23], [-2.87, -1.65, 26.56], [-2.86, 5.07, 27.75], [-2.59, 6.66, 28.6], [-1.61, -0.47, 28.6], [-4.52, -1.07, 28.56], [-8.55, 1.48, 29.34], [-1.35, 3.03, 53.1], [-0.45, 5.24, 51.67], [-6.84, 1.49, 50.83], [-1.12, 3.71, 51.76], [-8.35, 1.11, 50.66], [-0.22, 2.96, 50.55], [-4.77, 4.97, 50.18], [-4.45, 5.84, 48.83], [-0.09, 3.36, 49.03], [-8.23, 4.86, 48.96], [-8.22, 0.03, 49.06], [-7.71, -2.58, 48.25], [-7.68, 2.47, 48.02], [-5.83, 5.79, 48.0], [-1.42, 3.24, 48.12], [-7.43, -4.16, 47.95], [-3.0, 3.42, 47.88], [-7.86, 5.4, 46.47], [-7.86, 0.39, 46.47], [-7.47, 0.72, 44.94], [-7.47, -4.3, 44.94], [-6.9, 2.23, 44.84], [-6.9, -2.79, 44.84], [-6.3, 4.75, 44.44], [-1.96, 2.24, 44.44], [-0.1, 5.49, 44.03], [-0.1, 0.48, 44.03], [-6.03, 3.24, 43.93], [-1.69, 0.74, 43.93], [-6.52, 3.07, 42.4], [-6.52, -1.94, 42.4], [-6.13, -1.61, 40.87], [-6.13, 3.4, 40.87], [-1.22, 2.41, 40.78], [-5.56, 4.91, 40.78], [-0.61, 4.93, 40.37], [-0.61, -0.08, 40.37], [-7.44, -1.85, 39.96], [-7.44, 3.16, 39.96], [-0.35, 3.42, 39.87], [-0.35, 8.44, 39.87], [-0.83, 3.25, 38.34], [-5.17, 5.76, 38.34], [-4.55, 5.85, 36.86], [-0.06, 3.38, 36.97], [-8.28, 4.84, 36.63], [-8.13, -0.17, 36.74], [-7.56, -2.69, 36.83], [-7.7, 2.35, 36.53], [-5.81, 5.62, 35.84], [-1.27, 3.06, 35.75], [-7.38, -4.05, 35.95], [-3.02, 3.44, 35.76], [-8.06, -3.64, 34.53], [-7.93, 0.92, 34.33], [-7.77, -0.11, 33.02], [-0.58, 2.36, 34.16], [-0.12, 3.65, 33.38], [-1.83, 1.55, 33.62], [-3.24, 2.63, 31.58], [-5.69, 0.53, 53.1], [-4.79, 2.73, 51.67], [-2.5, 4.0, 50.83], [-5.46, 1.2, 51.76], [-4.01, 3.62, 50.66], [-4.57, 0.45, 50.55], [-0.43, 7.47, 50.18], [-0.11, 8.35, 48.83], [-4.43, 0.85, 49.03], [-3.89, 7.36, 48.96], [-3.87, 2.53, 49.06], [-3.37, -0.07, 48.25], [-3.33, 4.98, 48.02], [-1.48, 8.3, 48.0], [-5.76, 0.74, 48.12], [-3.09, -1.66, 47.95], [-7.34, 0.91, 47.88], [-3.52, 7.91, 46.47], [-3.52, 2.89, 46.47], [-3.13, 3.22, 44.94], [-3.13, -1.79, 44.94], [-2.56, 4.73, 44.84], [-2.56, -0.28, 44.84], [-1.96, 7.26, 44.44], [-6.3, -0.26, 44.44], [-4.44, 2.98, 44.03], [-4.44, -2.03, 44.03], [-1.69, 5.75, 43.93], [-6.03, -1.77, 43.93], [-2.18, 5.58, 42.4], [-2.18, 0.57, 42.4], [-1.78, 0.9, 40.87], [-1.78, 5.91, 40.87], [-5.56, -0.1, 40.78], [-1.22, 7.42, 40.78], [-4.95, 2.42, 40.37], [-4.95, -2.59, 40.37], [-3.1, 0.66, 39.96], [-3.1, 5.67, 39.96], [-4.69, 0.92, 39.87], [-4.69, 5.93, 39.87], [-5.17, 0.75, 38.34], [-0.83, 8.27, 38.34], [-0.25, 8.39, 36.84], [-4.45, 0.88, 36.93], [-3.91, 7.31, 36.65], [-3.82, 2.31, 36.6], [-3.28, -0.19, 36.77], [-3.32, 4.82, 36.51], [-1.51, 8.16, 35.83], [-5.69, 0.53, 35.75], [-3.1, -1.56, 35.92], [-7.43, 0.94, 35.83], [-3.9, -1.22, 34.54], [-3.39, 3.47, 34.22], [-3.25, 2.25, 33.06], [-5.02, -0.13, 34.15], [-4.42, 1.18, 33.52], [-6.27, -0.76, 33.42], [-7.96, 0.56, 31.66]], "relaxed_positions_A": [[-5.79, 3.35, 7.38], [-2.89, 3.38, 7.64], [-4.38, 0.83, 7.63], [-1.42, 0.81, 7.63], [-5.79, 0.0, 8.45], [-2.9, 1.67, 9.69], [-5.79, 1.72, 9.94], [-4.38, 4.15, 9.95], [-7.2, 4.16, 9.94], [-5.79, 3.34, 10.99], [-5.79, 0.0, 12.22], [-1.45, 2.51, 12.22], [-4.34, 2.51, 12.22], [-5.79, 5.01, 12.22], [-2.89, 1.67, 13.46], [-2.89, 3.32, 14.48], [-4.32, 0.85, 14.48], [-1.47, 0.85, 14.48], [-5.79, 3.34, 14.68], [-5.79, 0.0, 15.95], [-5.79, 1.65, 16.78], [-4.32, 4.19, 16.78], [-7.26, 4.19, 16.78], [-2.89, 1.67, 17.26], [-5.79, 3.34, 18.94], [-2.89, 3.37, 19.41], [-4.36, 0.82, 19.41], [-1.43, 0.82, 19.41], [-5.79, 0.0, 20.24], [-2.89, 1.67, 21.52], [-5.79, 1.7, 21.71], [-4.36, 4.17, 21.71], [-7.21, 4.17, 21.71], [-5.79, 3.34, 22.74], [-5.79, 0.0, 23.97], [-1.45, 2.51, 23.97], [-4.34, 2.51, 23.97], [-5.79, 5.01, 23.97], [-2.89, 1.67, 25.22], [-2.93, 3.3, 26.25], [-4.29, 0.81, 26.25], [-1.45, 0.88, 26.24], [-5.8, 3.34, 26.52], [-5.76, -0.02, 27.73], [-5.66, 1.61, 28.57], [-4.36, 4.35, 28.52], [-7.4, 4.03, 28.59], [-2.94, 1.8, 28.96], [-8.68, -1.67, 7.38], [-5.78, -1.64, 7.64], [-7.27, -4.19, 7.63], [-4.32, 5.82, 7.63], [-0.0, 0.0, 8.45], [-5.79, -3.34, 9.69], [-0.0, 1.72, 9.94], [-7.27, -0.86, 9.95], [-1.41, 4.16, 9.94], [-8.68, -1.67, 10.99], [0.0, 0.0, 12.22], [-4.34, 7.52, 12.22], [-7.24, -2.51, 12.22], [0.0, 5.01, 12.22], [-5.79, -3.34, 13.46], [-5.79, -1.7, 14.48], [-7.21, 5.86, 14.48], [-4.36, 5.86, 14.48], [0.0, 3.34, 14.68], [0.0, 0.0, 15.95], [0.0, 1.65, 16.78], [-7.22, -0.82, 16.78], [-1.47, 4.19, 16.78], [-5.79, -3.34, 17.26], [0.0, 3.34, 18.94], [-5.79, -1.65, 19.41], [-7.26, -4.19, 19.41], [-4.32, 5.84, 19.41], [0.0, 0.0, 20.24], [-5.79, -3.34, 21.52], [-8.68, -3.32, 21.71], [-7.26, -0.85, 21.71], [-1.43, 4.17, 21.71], [0.0, 3.34, 22.74], [0.0, 0.0, 23.97], [-4.34, 7.52, 23.97], [-7.24, -2.51, 23.97], [0.0, 5.01, 23.97], [-5.78, 6.68, 25.2], [-5.82, -1.71, 26.24], [-7.16, 5.83, 26.27], [-4.34, 5.93, 26.25], [0.0, 3.33, 26.49], [-0.04, 10.01, 27.77], [-8.49, -3.39, 28.57], [-7.26, -0.73, 28.52], [-1.53, 4.09, 28.54], [-5.8, -3.37, 28.76], [-2.89, -1.67, 7.38], [-8.68, 3.38, 7.64], [-1.48, 5.84, 7.63], [-7.21, 0.81, 7.63], [-2.9, 5.01, 8.45], [-0.0, 6.69, 9.69], [-2.9, 6.73, 9.94], [-1.48, 9.17, 9.95], [-4.3, -0.86, 9.94], [-2.89, -1.67, 10.99], [-2.89, 5.01, 12.22], [-7.24, 2.51, 12.22], [-1.45, 7.52, 12.22], [-2.89, 0.0, 12.22], [-8.68, 1.67, 13.46], [-8.68, 3.32, 14.48], [-1.43, 5.86, 14.48], [-7.26, 0.85, 14.48], [-2.89, 8.36, 14.68], [-2.89, 5.01, 15.95], [-2.89, 6.66, 16.78], [-1.43, 9.2, 16.78], [-4.36, -0.82, 16.78], [-8.68, 1.67, 17.26], [-2.89, 8.36, 18.94], [0.0, 8.38, 19.41], [-1.47, 5.84, 19.41], [-7.22, 0.82, 19.41], [-2.89, 5.01, 20.24], [-8.68, 1.67, 21.52], [-2.89, 6.71, 21.71], [-1.47, -0.85, 21.71], [-4.32, -0.85, 21.71], [-2.89, 8.36, 22.74], [-2.89, 5.01, 23.97], [-7.24, 2.51, 23.97], [-1.45, 7.52, 23.97], [-2.89, 0.0, 23.97], [0.0, 6.69, 25.23], [-0.06, 8.33, 26.25], [-1.41, 5.83, 26.22], [-7.25, 0.89, 26.25], [-2.88, -1.66, 26.52], [-2.85, 5.05, 27.73], [-2.69, 6.65, 28.58], [-1.55, -0.6, 28.61], [-4.47, -0.99, 28.58], [-8.58, 1.54, 29.07], [-1.35, 3.04, 53.06], [-0.45, 5.24, 51.63], [-6.84, 1.5, 50.78], [-1.12, 3.72, 51.71], [-8.35, 1.12, 50.61], [-0.23, 2.96, 50.5], [-4.78, 4.97, 50.13], [-4.46, 5.85, 48.78], [-0.09, 3.37, 48.98], [-8.23, 4.86, 48.91], [-8.22, 0.03, 49.01], [-7.72, -2.57, 48.2], [-7.68, 2.48, 47.98], [-5.83, 5.8, 47.95], [-1.43, 3.25, 48.07], [-7.44, -4.16, 47.9], [-3.0, 3.42, 47.83], [-7.86, 5.41, 46.42], [-7.86, 0.39, 46.42], [-7.47, 0.72, 44.89], [-7.47, -4.29, 44.89], [-6.9, 2.23, 44.79], [-6.9, -2.78, 44.79], [-6.3, 4.76, 44.39], [-1.96, 2.25, 44.39], [-0.1, 5.5, 43.98], [-0.1, 0.48, 43.98], [-6.04, 3.25, 43.88], [-1.7, 0.74, 43.88], [-6.52, 3.08, 42.35], [-6.52, -1.93, 42.35], [-6.13, -1.6, 40.83], [-6.13, 3.41, 40.83], [-1.22, 2.41, 40.73], [-5.56, 4.92, 40.73], [-0.62, 4.94, 40.32], [-0.62, -0.08, 40.32], [-7.44, -1.84, 39.91], [-7.44, 3.17, 39.91], [-0.35, 3.43, 39.82], [-0.35, 8.44, 39.82], [-0.83, 3.26, 38.29], [-5.18, 5.77, 38.29], [-4.56, 5.85, 36.79], [-0.1, 3.39, 36.88], [-8.29, 4.84, 36.59], [-8.14, -0.17, 36.71], [-7.59, -2.69, 36.77], [-7.71, 2.34, 36.5], [-5.84, 5.62, 35.8], [-1.3, 3.07, 35.71], [-7.41, -4.05, 35.88], [-3.04, 3.43, 35.7], [-8.08, -3.66, 34.47], [-7.94, 0.93, 34.29], [-7.8, -0.07, 32.93], [-0.59, 2.35, 34.03], [-0.12, 3.68, 33.36], [-1.86, 1.56, 33.57], [-3.28, 2.66, 31.5], [-5.69, 0.53, 53.06], [-4.8, 2.74, 51.63], [-2.5, 4.01, 50.78], [-5.46, 1.21, 51.71], [-4.01, 3.63, 50.61], [-4.57, 0.46, 50.5], [-0.44, 7.48, 50.13], [-0.11, 8.36, 48.78], [-4.44, 0.86, 48.98], [-3.89, 7.37, 48.91], [-3.88, 2.54, 49.01], [-3.37, -0.07, 48.2], [-3.34, 4.98, 47.98], [-1.49, 8.3, 47.95], [-5.77, 0.74, 48.07], [-3.09, -1.65, 47.9], [-7.34, 0.92, 47.83], [-3.52, 7.91, 46.42], [-3.52, 2.9, 46.42], [-3.13, 3.23, 44.89], [-3.13, -1.78, 44.89], [-2.56, 4.74, 44.79], [-2.56, -0.27, 44.79], [-1.96, 7.26, 44.39], [-6.3, -0.26, 44.39], [-4.45, 2.99, 43.98], [-4.45, -2.02, 43.98], [-1.7, 5.76, 43.88], [-6.04, -1.76, 43.88], [-2.18, 5.59, 42.35], [-2.18, 0.57, 42.35], [-1.79, 0.9, 40.83], [-1.79, 5.92, 40.83], [-5.56, -0.09, 40.73], [-1.22, 7.43, 40.73], [-4.96, 2.43, 40.32], [-4.96, -2.58, 40.32], [-3.1, 0.66, 39.91], [-3.1, 5.68, 39.91], [-4.69, 0.92, 39.82], [-4.69, 5.94, 39.82], [-5.18, 0.75, 38.29], [-0.83, 8.27, 38.29], [-0.26, 8.39, 36.78], [-4.48, 0.88, 36.85], [-3.91, 7.31, 36.62], [-3.82, 2.32, 36.57], [-3.3, -0.19, 36.73], [-3.35, 4.81, 36.47], [-1.53, 8.17, 35.78], [-5.71, 0.54, 35.72], [-3.12, -1.55, 35.85], [-7.43, 0.94, 35.77], [-3.92, -1.25, 34.48], [-3.42, 3.47, 34.17], [-3.28, 2.27, 32.97], [-5.02, -0.15, 34.02], [-4.41, 1.19, 33.52], [-6.3, -0.77, 33.36], [-8.0, 0.64, 31.61]], "largest_force_eV_per_A": 0.049}, "notes_on_the_results": {"warnings": ["Alone, the slab of SiO₂ has states deep in its gap, as a face that isn't fully reconstructed does. Its bare levels, the dipole and the work may therefore be far from a real surface's, and so may the line-up where the crystals hardly bond.", "The joined cell has rearranged, moving an atom of Si in SiO₂ by 2.3 Å, and another search could end elsewhere.", "Alone, the slab of SiO₂ has rearranged, moving an atom of O by 2.6 Å. Its bare levels are that slab's, and the work is measured against it.", "In the joined cell, through much of the slab of SiO₂, some distances between neighbours have changed by about 0.5 Å beyond any strain, so it may no longer have the structure that is named.", "The joined cell is the search's own, and wasn't started again from the lower bare film, so it may not be the lowest. A lower one would have a higher work, and could have another line-up and dipole.", "The comparison with measurements had each search's own bare slabs and joined cell, so it doesn't test a work that is found this way."], "why_null": "Values of valence_offset_eV, conduction_offset_eV, interface_dipole_eV, alignment, other_endings, work_of_separation_J_per_m2, shortest_distance_across_A and bonding that aren't known to be sound are left out."}, "run_times": ["structure search with the learned potential PET-MAD and D3 (264 atoms): 1,087 s on 16 vCPUs (AMD EPYC).", "r²SCAN+rVV10 potentials and edges of a bulk crystal in our DFT code, 2 runs (6 to 24 atoms): 6 s each on 16 vCPUs (AMD EPYC).", "HSE06 band edges of a bulk crystal in our DFT code (24 atoms): 9 s on 60 vCPUs (AMD EPYC).", "HSE06 band edges of a bulk crystal in our DFT code (6 atoms): 8 s on 16 vCPUs (AMD EPYC).", "r²SCAN+rVV10 relaxation of a slab in our DFT code, 5 runs (120 to 264 atoms): 139 to 1,744 s each on 16 vCPUs (AMD EPYC, Intel Xeon).", "r²SCAN+rVV10 single point of a slab in our DFT code, 2 runs (264 atoms): 441 to 538 s each on 60 vCPUs (Intel Xeon).", "r²SCAN+rVV10 single point of a slab in our DFT code, 3 runs (120 to 144 atoms): 86 to 190 s each on 16 vCPUs (AMD EPYC, Intel Xeon).", "r²SCAN+rVV10 relaxation of the film that starts from the table's slab in our DFT code (120 atoms): 1,490 s on 16 vCPUs (Intel Xeon).", "r²SCAN+rVV10 single point of the film that starts from the table's slab in our DFT code (120 atoms): 198 s on 16 vCPUs (Intel Xeon).", "HSE06 band edges of Ba₅Nb₄O₁₅, at listed points and over the zone, in our DFT code (24 atoms): 21 s on 16 vCPUs (AMD EPYC).", "HSE06 band edges of SiO₂, at listed points and over the zone, in our DFT code (6 atoms): 9 s on 16 vCPUs (AMD EPYC)."]}